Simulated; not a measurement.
{"material": "Pnma GdGaO₃(001) on R-3m Ba₃V₂O₈(01-12)", "family": "junctions of semiconductors and insulators", "design": {"substrate": "Ba3V2O8", "film": "GdGaO3", "fit": 1}, "method": "One abrupt interface between two stoichiometric slabs in vacuum, at 0 K, with the film strained to the substrate. Each crystal was relaxed beforehand in r²SCAN+rVV10 in VASP. The learned potential PET-MAD ranked its faces and endings, and with D3 chose the arrangement, and but for a ferromagnet set the film's thinning and inner displacements and each slab's far face, which DFT holds as they are. r²SCAN+rVV10 in our DFT code (PAW, 480 eV, dipole correction) relaxed up to 6 Å on each side of the interface, and the same atoms of each slab alone, for up to three pairs of endings. The values are those of the pair with the highest work of separation less what its two cuts cost in the potential. Band edges are those of the unstrained bulk crystals in HSE06, plus any spin–orbit shift from r²SCAN in VASP, lined up by the atoms' potentials in each slab's middle, and followed to the interface along any field there.", "check_against_measurements": {"summary": "The valence offsets were compared with published measurements on 103 pairs, whatever face was measured, and the conduction offsets on 40, many of them derived from measured gaps. They were 0.91 and 0.93 eV off (root mean square). Half of the valence offsets were within 0.38 eV, but 19 missed by over 1 eV, and the worst by 3.9 eV. Sorted afterwards, those with a face that is said to be made neutral by a partly filled plane, or with a warning of a field, did no better than predicting no change, and those with a gap of over 6 eV were about 1.2 eV off. The work and the dipole are unchecked. About a fifth of the library was added after this comparison: most of its magnets, ordered alloys and semimetals, every crystal of over 24 atoms, and those with Pr, Nd or a noble gas.", "properties": {"valence offset": {"bar": "missed, with a mean error in a change of 0.92 eV, against a bar of 0.35 and 1.76 for predicting no change", "least_change_taken_as_resolved": "0.95 eV"}, "conduction offset": {"bar": "missed, with a mean error in a change of 0.70 eV, against a bar of 0.35 and 1.42 for predicting no change", "least_change_taken_as_resolved": "0.95 eV"}}}, "known_limit": "Where our DFT code holds a lanthanide's 4f shell in the core, it uses pslibrary's PAW files with an added f projector. That projector was set by agreement with VASP, so a repeat in VASP isn't wholly independent. Our DFT code often warns that a k-mesh, which is shifted off Γ, lacks the crystal's symmetry. For 107 bulk crystals with that warning, the HSE06 gaps were within 0.1 eV of VASP's. Its effect on the slabs is untested.", "warnings": ["The 4f electrons of Gd are held in the core, as for a trivalent atom.", "Nothing tests whether the two crystals would react, or whether this interface could be grown. Other faces, endings or oxygen contents can give very different values."], "substrate": {"formula": "Ba3V2O8", "space_group": "R-3m", "lattice_lengths_A": [5.751, 5.751, 21.286], "face": "(01-12)", "cells_in_the_ending": 1, "outer_planes_before_relaxing": "BaO, O at 0.5 Å, V at 1.2 Å, BaO₄ at 2.1 Å", "hse06_gap_eV": 5.34, "spin_orbit_coupling_included": true, "bare_ionisation_energy_eV": 6.83, "bare_electron_affinity_eV": 1.49}, "film": {"formula": "GdGaO3", "space_group": "Pnma", "lattice_lengths_A": [5.528, 7.578, 5.285], "face": "(001)", "cells_in_the_ending": 1, "outer_planes_before_relaxing": "O₂, O at 0.5 Å, Gd₂Ga₂ at 1.0 Å, O at 1.6 Å", "hse06_gap_eV": 5.82, "spin_orbit_coupling_included": true, "bare_ionisation_energy_eV": 7.33, "bare_electron_affinity_eV": 1.51}, "fit": "1 cell of GdGaO₃(001) on 1 of Ba₃V₂O₈(01-12), with [100] along [2-1-10], in 45.0 Å² and 122 atoms; the film is strained by +4.0% and +3.4% in the plane and −2.9% along its normal", "values": {"valence_offset_eV": 0.71, "conduction_offset_eV": 1.19, "work_of_separation_J_per_m2": 1.46, "shortest_distance_across_A": 2.29, "interface_dipole_eV": 1.2, "alignment": "staggered (type II), with the lower conduction edge in Ba₃V₂O₈ and the higher valence edge in GdGaO₃"}, "standard_errors": {}, "definitions": {"valence_offset_eV": "The film's valence edge less the substrate's.", "conduction_offset_eV": "The film's conduction edge less the substrate's.", "work_of_separation_J_per_m2": "The energy to part the interface into two relaxed slabs, with the film still strained.", "shortest_distance_across_A": "The shortest distance between an atom of the substrate and one of the film.", "interface_dipole_eV": "How far joining raises the film's levels against the substrate's, from where a common vacuum level puts them."}, "search": ["the learned potential PET-MAD, with D3's dispersion, relaxed 32 placings, and has a work of separation of 1.53 J/m² for this one", "Ba₃V₂O₈ ends, before relaxing and in one cell of its face, in BaO, O at 0.5 Å, V at 1.2 Å, BaO₄ at 2.1 Å", "GdGaO₃ ends, before relaxing and in one cell of its face, in O₂, O at 0.5 Å, Gd₂Ga₂ at 1.0 Å, O at 1.6 Å", "the potential has no spin, and was given Y in place of Gd"], "other_endings": [], "bonding": "shortest distance across 2.29 Å (Gd–O, the film's atom first); contacts within 1.17 times their covalent radii and 0.7 Å of both atoms' shortest: Gd–O 4.4 per nm² at 2.29–2.35 Å, O–Ba 6.7 per nm² at 2.57–3.17 Å", "structure": {"cell_A": [[5.751, 0.0, 0.0], [0.0, 7.834, 0.0], [0.0, 0.0, 50.4]], "symbols": "O Ba O V O O Ba O O V O Ba O O Ba O V O O Ba O O V O Ba O O Ba O V O O Ba O O V O Ba O O Ba O V O O Ba O O V O Ba O O O O Gd Ga Ga Gd O O O O O O Gd Ga Ga Gd O O O O O O Gd Ga Ga Gd O O O O O O Gd Ga Ga Gd O O O O O O Gd Ga Ga Gd O O O O O O Gd Ga Ga Gd O O O O O O Gd Ga Ga Gd O O O", "substrate_atoms": 52, "positions_from_the_learned_potential_A": [[5.74, 6.18, 7.15], [2.87, 5.49, 7.71], [5.72, 1.03, 7.95], [5.74, 7.28, 8.44], [1.46, 3.85, 9.25], [4.29, 3.85, 9.25], [2.88, 1.53, 9.48], [4.3, 7.01, 9.41], [1.45, 7.02, 9.38], [0.0, 3.64, 10.12], [0.0, 2.11, 10.88], [2.88, 5.39, 11.23], [5.75, 4.82, 11.37], [2.87, 0.28, 11.8], [0.0, 7.56, 11.96], [2.88, 3.01, 12.3], [2.88, 1.48, 13.03], [4.27, 5.93, 13.72], [1.48, 5.93, 13.72], [0.0, 3.61, 13.86], [1.48, 1.3, 14.0], [4.27, 1.3, 14.0], [2.88, 5.74, 14.7], [2.88, 4.2, 15.42], [5.75, 7.49, 15.71], [2.88, 6.95, 15.91], [0.0, 2.38, 16.32], [2.88, 1.84, 16.52], [0.0, 5.14, 16.81], [0.0, 3.59, 17.54], [1.4, 0.2, 18.23], [4.35, 0.2, 18.23], [2.88, 5.72, 18.37], [4.35, 3.41, 18.51], [1.4, 3.41, 18.51], [0.0, 0.02, 19.21], [0.02, 6.31, 19.91], [2.87, 1.76, 20.25], [5.75, 1.21, 20.45], [2.84, 4.48, 20.81], [0.0, 3.95, 20.98], [3.04, 7.24, 21.33], [2.89, 5.69, 22.03], [4.27, 2.32, 22.87], [1.56, 2.0, 22.91], [5.61, 7.73, 22.81], [1.42, 5.57, 22.89], [4.32, 5.42, 22.92], [2.95, 2.01, 23.9], [3.26, 0.48, 24.66], [0.1, 3.96, 24.53], [2.68, 3.27, 25.04], [2.66, 6.17, 43.25], [2.67, 1.83, 43.25], [1.0, 4.0, 42.72], [3.85, 0.09, 42.59], [1.0, 2.04, 42.38], [1.0, 5.96, 42.37], [3.24, 4.0, 42.39], [0.46, 0.09, 42.16], [4.86, 5.56, 41.54], [4.85, 2.45, 41.53], [1.95, 5.56, 40.75], [1.94, 2.43, 40.75], [3.45, 0.08, 40.48], [0.4, 4.0, 40.11], [3.72, 2.05, 39.93], [3.72, 5.96, 39.93], [1.25, 0.09, 39.77], [3.94, 4.0, 39.4], [5.44, 6.43, 38.91], [5.44, 1.57, 38.91], [2.59, 6.42, 38.38], [2.59, 1.58, 38.38], [1.03, 4.0, 37.89], [4.15, 0.09, 37.5], [0.85, 2.04, 37.36], [0.85, 5.96, 37.36], [3.31, 4.0, 37.23], [0.68, 0.09, 36.83], [4.87, 5.5, 36.34], [4.87, 2.51, 36.34], [2.0, 5.5, 35.82], [2.0, 2.51, 35.82], [3.55, 0.09, 35.33], [0.44, 4.0, 34.93], [3.73, 2.04, 34.8], [3.73, 5.96, 34.8], [1.27, 0.09, 34.66], [3.91, 4.0, 34.27], [5.46, 6.43, 33.78], [5.46, 1.58, 33.77], [2.59, 6.42, 33.25], [2.59, 1.58, 33.25], [1.03, 4.0, 32.76], [4.15, 0.09, 32.37], [0.85, 2.04, 32.23], [0.85, 5.96, 32.23], [3.31, 4.0, 32.1], [0.68, 0.09, 31.7], [4.81, 5.53, 31.32], [4.82, 2.48, 31.33], [2.01, 5.53, 30.67], [2.02, 2.49, 30.68], [3.5, 0.1, 30.19], [0.42, 4.0, 29.87], [3.76, 2.02, 29.7], [3.75, 5.99, 29.68], [1.29, 0.06, 29.55], [3.95, 3.98, 29.21], [5.56, 6.23, 28.98], [5.59, 1.76, 28.98], [2.64, 6.37, 27.99], [2.61, 1.65, 27.96], [1.16, 4.06, 27.54], [4.0, 0.11, 26.74], [0.73, 1.99, 27.34], [0.64, 5.98, 27.33], [3.42, 4.0, 27.09], [0.54, 0.04, 26.91], [4.83, 5.66, 26.28], [4.95, 2.32, 26.34]], "relaxed_positions_A": [[5.74, 6.18, 7.15], [2.87, 5.49, 7.71], [5.72, 1.03, 7.95], [5.74, 7.28, 8.44], [1.46, 3.85, 9.25], [4.29, 3.85, 9.25], [2.88, 1.53, 9.48], [4.3, 7.01, 9.41], [1.45, 7.02, 9.38], [0.0, 3.64, 10.12], [0.0, 2.11, 10.88], [2.88, 5.39, 11.23], [5.75, 4.82, 11.37], [2.87, 0.28, 11.8], [0.0, 7.56, 11.96], [2.88, 3.01, 12.3], [2.88, 1.48, 13.03], [4.27, 5.93, 13.72], [1.48, 5.93, 13.72], [0.0, 3.61, 13.86], [1.48, 1.3, 14.0], [4.27, 1.3, 14.0], [2.88, 5.74, 14.7], [2.88, 4.2, 15.42], [5.75, 7.49, 15.71], [2.88, 6.95, 15.91], [0.0, 2.38, 16.32], [2.88, 1.84, 16.52], [0.0, 5.14, 16.81], [0.0, 3.59, 17.54], [1.4, 0.2, 18.23], [4.35, 0.2, 18.23], [2.88, 5.72, 18.37], [4.35, 3.41, 18.51], [1.4, 3.41, 18.51], [0.0, 0.02, 19.21], [0.02, 6.3, 19.9], [2.87, 1.76, 20.27], [5.75, 1.21, 20.45], [2.83, 4.47, 20.81], [0.0, 3.95, 20.99], [3.03, 7.22, 21.28], [2.89, 5.69, 22.02], [4.28, 2.34, 22.84], [1.57, 2.0, 22.89], [5.61, 7.75, 22.84], [1.43, 5.58, 22.89], [4.32, 5.43, 22.9], [2.96, 2.02, 23.88], [3.28, 0.49, 24.63], [0.1, 3.97, 24.54], [2.69, 3.28, 25.01], [2.67, 6.17, 43.29], [2.68, 1.84, 43.3], [1.0, 4.0, 42.76], [3.86, 0.09, 42.63], [1.01, 2.04, 42.42], [1.0, 5.97, 42.41], [3.25, 4.01, 42.43], [0.47, 0.09, 42.2], [4.87, 5.56, 41.58], [4.86, 2.45, 41.57], [1.96, 5.57, 40.79], [1.95, 2.43, 40.79], [3.46, 0.09, 40.52], [0.4, 4.0, 40.16], [3.73, 2.05, 39.97], [3.73, 5.97, 39.97], [1.26, 0.09, 39.81], [3.95, 4.01, 39.44], [5.45, 6.44, 38.95], [5.45, 1.58, 38.95], [2.6, 6.43, 38.43], [2.59, 1.59, 38.43], [1.04, 4.01, 37.94], [4.16, 0.09, 37.54], [0.86, 2.05, 37.4], [0.86, 5.97, 37.4], [3.32, 4.01, 37.27], [0.69, 0.09, 36.87], [4.88, 5.5, 36.38], [4.88, 2.51, 36.38], [2.01, 5.5, 35.86], [2.01, 2.51, 35.86], [3.56, 0.09, 35.37], [0.44, 4.01, 34.97], [3.74, 2.05, 34.84], [3.74, 5.97, 34.84], [1.28, 0.09, 34.7], [3.92, 4.01, 34.31], [5.47, 6.43, 33.82], [5.47, 1.58, 33.82], [2.6, 6.43, 33.3], [2.59, 1.59, 33.3], [1.04, 4.01, 32.8], [4.16, 0.09, 32.41], [0.86, 2.05, 32.27], [0.86, 5.97, 32.27], [3.32, 4.01, 32.14], [0.69, 0.09, 31.74], [4.84, 5.55, 31.34], [4.84, 2.47, 31.34], [2.01, 5.56, 30.7], [2.02, 2.46, 30.7], [3.52, 0.1, 30.18], [0.43, 4.01, 29.89], [3.76, 2.02, 29.72], [3.74, 6.0, 29.71], [1.28, 0.08, 29.58], [3.92, 3.99, 29.27], [5.54, 6.24, 28.95], [5.56, 1.77, 28.95], [2.62, 6.35, 27.99], [2.6, 1.69, 27.97], [1.14, 4.06, 27.53], [4.0, 0.12, 26.77], [0.73, 2.0, 27.33], [0.67, 6.0, 27.32], [3.43, 4.02, 27.11], [0.57, 0.07, 26.88], [4.87, 5.69, 26.25], [4.96, 2.33, 26.31]], "largest_force_eV_per_A": 0.016}, "notes_on_the_results": {"warnings": ["In the slab of GdGaO₃, the elements' potentials have shifted from the bulk's by amounts that differ by 0.29 eV, and their mean places its edges."]}, "run_times": ["structure search with the learned potential PET-MAD and D3 (122 atoms): 320 s on 16 vCPUs (AMD EPYC).", "r²SCAN+rVV10 potentials and edges of a bulk crystal in our DFT code (13 atoms): 6 s on 16 vCPUs (AMD EPYC).", "HSE06 band edges of a bulk crystal in our DFT code (13 atoms): 21 s on 16 vCPUs (AMD EPYC).", "r²SCAN+rVV10 potentials and edges of a bulk crystal in our DFT code (20 atoms): 6 s on 16 vCPUs (AMD EPYC).", "HSE06 band edges of a bulk crystal in our DFT code (20 atoms): 21 s on 60 vCPUs (AMD EPYC).", "r²SCAN+rVV10 relaxation of a slab in our DFT code, 2 runs (70 to 122 atoms): 144 to 1,499 s each on 16 vCPUs (AMD EPYC).", "r²SCAN+rVV10 single point of a slab in our DFT code, 2 runs (70 to 122 atoms): 61 to 365 s each on 16 vCPUs (AMD EPYC).", "r²SCAN+rVV10 relaxation of a slab in our DFT code (52 atoms): 42 s on 16 vCPUs (AMD EPYC).", "r²SCAN+rVV10 single point of a slab in our DFT code (52 atoms): 32 s on 16 vCPUs (AMD EPYC)."]}